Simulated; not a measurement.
{"formula": "Sr2Te3O8", "space_group": "C2/c", "property": "elastic stiffness", "method": {"name": "r²SCAN, from the stresses under strains of about 1% with the atoms relaxed, at 0 K", "program": "dft", "known_error": "In our tests of r²SCAN on semiconductors and insulators without moments, the bulk modulus was typically 6% from the measured one (167 crystals), and the shear modulus 4%, mostly too high (57)."}, "notes": ["The constants are the independent ones, in Voigt's notation, with x along a and y in the plane of a and b.", "The first three moduli are a polycrystal's, as Hill's means of Reuss's and Voigt's bounds, and they give the sound speeds and the Debye temperature. The hydrostatic bulk modulus is a single crystal's, in the limit of zero pressure. The minimum conductivity is Cahill's estimate of what vibrations alone would carry in the same solid fully disordered, at high temperature, and isn't the crystal's.", "An elastically stable crystal can still have unstable vibrations.", "The values leave out spin–orbit coupling.", "The remaining notes are on the crystal's structure and ground state.", "The gap in r²SCAN is typically 20 to 30% too narrow, by our tests."], "caution": "Some of these results are doubtful; see the notes after them.", "values": {"bulk_modulus_GPa": 19.4, "shear_modulus_GPa": 9.4, "young_modulus_GPa": 24.2, "poisson_ratio": 0.29, "elastically_stable": true, "elastic_constants_GPa": {"C11": 52.4, "C12": 17.2, "C13": 2.4, "C22": 36.5, "C23": 5.3, "C33": 40.2, "C44": 4.1, "C55": 8.1, "C66": 9.9, "C15": 6.4, "C25": 6.0, "C35": -6.3, "C46": 0.6}, "density_g_per_cm3": 4.04, "hydrostatic_bulk_modulus_GPa": 19.0, "bulk_modulus_bounds_GPa": [19.0, 19.9], "shear_modulus_bounds_GPa": [7.4, 11.4], "universal_anisotropy_index": 2.8, "bulk_over_shear_modulus": 2.07, "young_moduli_along_x_y_z_GPa": [42.1, 26.9, 31.9], "linear_compressibilities_along_x_y_z_per_TPa": [12.7, 20.0, 20.0], "longitudinal_sound_speed_km_per_s": 2.81, "transverse_sound_speed_km_per_s": 1.52, "mean_sound_speed_km_per_s": 1.7, "debye_temperature_K": 181, "minimum_lattice_thermal_conductivity_W_per_m_K": 0.42}, "structure": {"cell": {"a": 14.113, "b": 6.149, "c": 13.058, "beta": 95.86}, "sites": [["Sr", "8f", 0.224, 0.1751, 0.3521], ["Te", "4e", 0, 0.8913, 0.25], ["Te", "8f", 0.1394, 0.1481, 0.0737], ["O", "8f", 0.0568, 0.076, 0.3501], ["O", "8f", 0.1241, 0.0874, 0.6687], ["O", "8f", 0.1951, 0.3312, 0.1753], ["O", "8f", 0.2454, 0.0065, 0.0302]], "relaxed_in": "r²SCAN", "starting_structure": "a guess, made by putting other elements into another crystal's structure, and relaxing or resizing it with learned potentials"}, "ground_state": {"method": "r²SCAN", "program": "dft", "energy_above_hull_meV_per_atom": 40, "magnetic_order": "none"}, "notes_on_the_results": {"notes": ["The crystal is so anisotropic that its polycrystal's shear modulus, and what follows from that, is only a rough guide."]}, "run_times": {"this_property": ["r²SCAN relaxation in a fixed cell for the elastic constants, 9 runs (26 atoms, 40 k-points): from 9 s (1 step) to 2.5 min (10 steps) on 16 vCPUs, summing to 9.6 min."]}}